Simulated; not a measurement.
{"formula": "AgRhF5", "space_group": "C2/c", "property": "a calculation that gave no result", "of": {"calculation": "magnetocrystalline anisotropy", "settings": {"functional": "r2SCAN", "self-consistent": false}}, "method": {"name": "magnetocrystalline anisotropy, for the crystal as relaxed in r²SCAN", "program": "dft"}, "notes": ["The remaining notes are on the crystal's structure and ground state.", "Without a U, r²SCAN can turn an insulating oxide or halide with moments into a metal.", "r²SCAN can give a metal moments that are too large, or that the real one lacks, and can choose the wrong order."], "caution": "The crystal's structure or ground state is in some doubt; see the notes after the results.", "structure": {"cell": {"a": 7.669, "b": 7.733, "c": 7.383, "beta": 116.87}, "sites": [["Ag", "4a", 0, 0, 0], ["Rh", "4b", 0, 0.5, 0], ["F", "4e", 0, 0.4062, 0.25], ["F", "8f", 0.061, 0.2696, 0.9554], ["F", "8f", 0.2237, 0.049, 0.3565]], "relaxed_in": "r²SCAN", "starting_structure": "a guess, made by putting other elements into another crystal's structure, and relaxing or resizing it with learned potentials"}, "ground_state": {"method": "r²SCAN", "program": "dft", "energy_above_hull_meV_per_atom": 7, "magnetic_order": "ferromagnetic", "kind_of_order_is_decided_in_this_method": false}, "notes_on_the_results": {"notes": ["The anisotropy is not settled, since the spins' response to spin–orbit coupling could not be solved.", "The remaining notes are on the crystal's structure and ground state.", "The magnetic order is undecided, since the lowest states are too close to rank with confidence.", "The ground state leaves out spin–orbit coupling, which is strong on Rh, and can change or remove the moments, and with them the order and any gap."]}, "run_times": {"this_calculation": ["r²SCAN single point with force-theorem magnetic anisotropy, stopped by an error (14 atoms, 243 k-points, spin-polarised): 48 s on 16 vCPUs (AMD EPYC)."]}}